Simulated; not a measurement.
{"material": "P6₃/mmc Al₅C₃N(0001) on F-43m BP(111)B", "family": "junctions of semiconductors and insulators", "design": {"substrate": "BP", "film": "Al5C3N", "fit": 1}, "method": "One abrupt interface between two stoichiometric slabs in vacuum, at 0 K, with the film strained to the substrate. Indices are on the axes of each space group's standard setting. Each crystal was relaxed beforehand in r²SCAN+rVV10 in VASP. The learned potential PET-MAD ranked its faces and endings, and with D3 chose the arrangement, and but for magnetic metals and some other magnets set the film's thinning and inner displacements and each slab's far face, which DFT holds as they are. r²SCAN+rVV10 in our DFT code (PAW, 480 eV, dipole correction) relaxed up to 6 Å on each side of the interface, and the same atoms of each slab alone, for up to three pairs of endings. The values are those of the pair with the highest work of separation less the cost of its two cuts, which is the potential's less what the bare slabs gain in DFT. Band edges are those of the unstrained bulk crystals in HSE06, plus any spin–orbit shift from r²SCAN in VASP, lined up by the atoms' potentials in each slab's middle, and followed to the interface along any field there.", "check_against_measurements": {"summary": "The valence offsets were compared with published measurements on 103 pairs, whatever face was measured, and the conduction offsets on 40, many of them derived from measured gaps. They were 0.91 and 0.93 eV off (root mean square). Half of the valence offsets were within 0.38 eV, but 19 missed by over 1 eV, and the worst by 3.9 eV. Sorted afterwards, those with a face that is said to be made neutral by a partly filled plane, or with a warning of a field, did no better than predicting no change, and those with a gap of over 6 eV were about 1.2 eV off. The work and the dipole are unchecked. About a fifth of the library was added after this comparison: most of its magnets, ordered alloys and semimetals, every crystal of over 24 atoms, and those with Pr, Nd or a noble gas.", "properties": {"valence offset": {"bar": "missed, with a mean error in a change of 0.92 eV, against a bar of 0.35 and 1.76 for predicting no change", "least_change_taken_as_resolved": "0.95 eV"}, "conduction offset": {"bar": "missed, with a mean error in a change of 0.70 eV, against a bar of 0.35 and 1.42 for predicting no change", "least_change_taken_as_resolved": "0.95 eV"}}}, "known_limit": "Our DFT code often warns that a k-mesh, which is shifted off Γ, lacks the crystal's symmetry. For 107 bulk crystals with that warning, the HSE06 gaps were within 0.1 eV of VASP's. Its effect on the slabs is untested.", "warnings": ["Nothing tests how far the two crystals would react in time, or whether this interface could be grown. Other faces, endings or oxygen contents can give very different values."], "caution": "Some of these results are doubtful; see the notes after them.", "substrate": {"formula": "BP", "space_group": "F-43m", "lattice_lengths_A": [4.527, 4.527, 4.527], "face": "(111)B", "cells_in_the_ending": 4, "outer_planes_before_relaxing": "B, P₄ at 2.0 Å, B₄ at 2.6 Å", "on_the_relaxed_bare_face": "each element's outermost atom lies at a depth of 0.0 Å for B and 0.6 Å for P", "hse06_gap_eV": 1.95, "r2scan_rvv10_gap_without_spin_orbit_coupling_eV": 1.38, "spin_orbit_coupling_included": false, "bare_ionisation_energy_eV": 5.72, "bare_electron_affinity_eV": 3.77}, "film": {"formula": "Al5C3N", "space_group": "P6_3/mmc", "lattice_lengths_A": [3.322, 3.322, 20.757], "face": "(0001)", "cells_in_the_ending": 1, "outer_planes_before_relaxing": "AlC, Al at 2.2 Å", "on_the_relaxed_bare_face": "each element's outermost atom lies at a depth of 0.0 Å for Al, 0.3 Å for C and 8.5 Å for N", "note": "The lattice lengths are the unstrained crystal's, and the bare levels the strained film's.", "hse06_gap_eV": 2.3, "r2scan_rvv10_gap_without_spin_orbit_coupling_eV": 1.8, "spin_orbit_coupling_included": false, "bare_ionisation_energy_eV": 4.32, "bare_electron_affinity_eV": 2.02}, "fit": "4 cells of Al₅C₃N(0001) on 4 of BP(111)B, with [2-1-10] along [10-1], in 35.5 Å² and 144 atoms; the film is strained by −3.6% and −3.6% in the plane and +1.6% along its normal", "values": {"valence_offset_eV": -1.32, "conduction_offset_eV": -0.97, "work_of_separation_J_per_m2": 3.06, "shortest_distance_across_A": 1.65, "interface_dipole_eV": -2.73, "alignment": "staggered (type II), with the lower conduction edge in Al₅C₃N and the higher valence edge in BP"}, "standard_errors": {"valence_offset_eV": 0.06, "conduction_offset_eV": 0.06, "interface_dipole_eV": 0.06}, "definitions": {"valence_offset_eV": "The film's valence edge less the substrate's.", "conduction_offset_eV": "The film's conduction edge less the substrate's.", "work_of_separation_J_per_m2": "The energy to part the interface into two relaxed slabs, with the film still strained.", "shortest_distance_across_A": "The shortest distance between an atom of the substrate and one of the film.", "interface_dipole_eV": "How far joining raises the film's levels against the substrate's, from where a common vacuum level puts them.", "standard_errors": "Rough allowances for tied endings, a field in a slab, charge in r²SCAN's bands or a semimetal's gap on the k-mesh. They aren't statistical, and leave out the method's own error."}, "search": ["the learned potential PET-MAD, with D3's dispersion, relaxed 64 placings of 4 pairs of endings, and has a work of separation of 3.12 J/m² for this one", "BP(111)B is made neutral by a partly filled outer plane, and ends, before relaxing and in 4 cells of its face, in B, P₄ at 2.0 Å, B₄ at 2.6 Å", "Al₅C₃N ends, before relaxing and in one cell of its face, in AlC, Al at 2.2 Å"], "other_endings": [], "bonding": "shortest distance across 1.65 Å (C–B, the film's atom first); contacts within 1.17 times their covalent radii and 0.7 Å of both atoms' shortest: C–B 8.5 per nm² at 1.65 Å, Al–B 8.5 per nm² at 2.19 Å, Al–P 11.3 per nm² at 2.37–2.47 Å", "structure": {"cell_A": [[6.402, 0.0, 0.0], [-3.201, 5.544, 0.0], [0.0, 0.0, 57.6]], "symbols": "B B B P P P P B B B B P P P P B B B B P P P P B B B B P P P P B B B B P P P P B B B B P P P P B B B B P P P P B B B B P P P P B B B B P P P P B Al N Al C Al C Al C Al Al N Al C Al C Al C Al Al N Al C Al C Al C Al Al N Al C Al C Al C Al Al N Al C Al C Al C Al Al N Al C Al C Al C Al Al N Al C Al C Al C Al Al N Al C Al C Al C Al", "substrate_atoms": 72, "positions_from_the_learned_potential_A": [[-1.55, 2.75, 7.26], [0.0, 0.06, 7.26], [1.55, 2.75, 7.26], [1.67, 0.9, 7.44], [-0.0, 3.78, 7.44], [4.74, 0.89, 7.44], [3.2, 3.7, 7.49], [0.0, 3.71, 9.48], [1.61, 0.92, 9.48], [3.2, 3.7, 9.53], [4.8, 0.92, 9.48], [3.2, 1.84, 10.14], [1.6, 4.63, 10.14], [0.0, 1.85, 10.13], [-1.59, 4.62, 10.14], [1.6, 4.62, 12.1], [3.2, 1.85, 12.1], [-1.6, 4.62, 12.1], [0.0, 1.85, 12.1], [-1.6, 2.77, 12.75], [-0.0, 0.0, 12.75], [1.6, 2.77, 12.75], [3.2, 0.0, 12.75], [0.0, 0.0, 14.71], [4.8, 2.77, 14.71], [3.2, 0.0, 14.71], [1.6, 2.77, 14.71], [0.0, 3.7, 15.37], [1.6, 0.92, 15.37], [3.2, 3.7, 15.37], [4.8, 0.92, 15.37], [1.6, 0.92, 17.33], [-0.0, 3.7, 17.33], [4.8, 0.92, 17.33], [3.2, 3.7, 17.33], [1.6, 4.62, 17.98], [3.2, 1.85, 17.98], [-1.6, 4.62, 17.98], [0.0, 1.85, 17.98], [3.2, 1.85, 19.94], [1.6, 4.62, 19.94], [-0.0, 1.85, 19.94], [-1.6, 4.62, 19.94], [0.0, 0.0, 20.59], [4.8, 2.77, 20.59], [3.2, 0.0, 20.59], [1.6, 2.77, 20.59], [-1.6, 2.77, 22.55], [-0.0, 0.0, 22.55], [1.6, 2.77, 22.55], [3.2, 0.0, 22.55], [1.6, 0.92, 23.21], [-0.0, 3.7, 23.21], [4.8, 0.92, 23.21], [3.2, 3.7, 23.21], [-0.0, 3.69, 25.17], [1.6, 0.92, 25.16], [3.2, 3.69, 25.16], [4.8, 0.92, 25.16], [3.2, 1.85, 25.82], [1.6, 4.62, 25.82], [-0.0, 1.84, 25.82], [-1.61, 4.62, 25.82], [1.6, 4.62, 27.77], [3.2, 1.84, 27.79], [-1.61, 4.62, 27.77], [-0.0, 1.84, 27.78], [-1.6, 2.77, 28.42], [3.2, 5.54, 28.49], [1.59, 2.77, 28.42], [-0.01, 5.53, 28.42], [3.19, 1.84, 31.64], [1.59, 0.92, 50.2], [1.59, 2.77, 50.34], [1.59, 2.77, 48.27], [1.59, 0.92, 47.92], [1.59, 0.93, 46.02], [1.59, 2.78, 45.02], [3.19, 1.85, 44.01], [3.19, 1.85, 42.1], [1.59, 2.77, 41.78], [3.19, 1.85, 39.74], [1.59, 2.77, 39.74], [1.59, 2.77, 37.71], [3.19, 1.85, 37.39], [3.19, 1.84, 35.49], [1.59, 2.77, 34.49], [1.6, 0.93, 33.5], [1.76, 1.02, 31.54], [1.45, 2.85, 30.79], [4.8, 0.92, 50.2], [4.8, 2.77, 50.34], [4.79, 2.77, 48.27], [4.79, 0.92, 47.92], [4.79, 0.93, 46.02], [4.79, 2.78, 45.02], [-0.01, 1.85, 44.01], [-0.01, 1.85, 42.1], [4.79, 2.77, 41.78], [-0.01, 1.85, 39.74], [4.79, 2.77, 39.74], [4.79, 2.77, 37.71], [-0.01, 1.85, 37.39], [-0.01, 1.86, 35.48], [4.79, 2.77, 34.49], [4.78, 0.93, 33.5], [4.62, 1.02, 31.54], [-1.47, 2.85, 30.79], [-0.01, 3.7, 50.2], [-0.01, 5.54, 50.34], [-0.01, 5.54, 48.27], [-0.01, 3.7, 47.92], [-0.01, 3.7, 46.02], [3.19, 0.0, 45.02], [1.59, 4.62, 44.01], [1.59, 4.62, 42.1], [3.19, 0.0, 41.78], [1.59, 4.62, 39.74], [3.19, 0.0, 39.74], [3.19, 0.0, 37.71], [1.59, 4.62, 37.39], [1.58, 4.61, 35.48], [-0.01, 5.54, 34.49], [-0.01, 3.69, 33.46], [-0.01, 3.69, 31.58], [-0.01, 5.37, 30.79], [3.19, 3.7, 50.2], [3.2, 5.54, 50.34], [3.19, 5.54, 48.27], [3.19, 3.7, 47.92], [3.19, 3.7, 46.02], [6.39, 0.0, 45.02], [-1.61, 4.62, 44.01], [-1.61, 4.62, 42.1], [6.39, 0.0, 41.78], [-1.61, 4.62, 39.74], [6.39, 0.0, 39.74], [6.39, 0.0, 37.71], [-1.61, 4.62, 37.39], [-1.6, 4.61, 35.48], [3.19, 5.54, 34.44], [3.19, 3.68, 33.49], [3.19, 3.49, 31.54], [3.19, 5.54, 30.97]], "relaxed_positions_A": [[-1.55, 2.75, 7.26], [0.0, 0.06, 7.26], [1.55, 2.75, 7.26], [1.67, 0.9, 7.44], [-0.0, 3.78, 7.44], [4.74, 0.89, 7.44], [3.2, 3.7, 7.49], [0.0, 3.71, 9.48], [1.61, 0.92, 9.48], [3.2, 3.7, 9.53], [4.8, 0.92, 9.48], [3.2, 1.84, 10.14], [1.6, 4.63, 10.14], [0.0, 1.85, 10.13], [-1.59, 4.62, 10.14], [1.6, 4.62, 12.1], [3.2, 1.85, 12.1], [-1.6, 4.62, 12.1], [0.0, 1.85, 12.1], [-1.6, 2.77, 12.75], [0.0, 0.0, 12.75], [1.6, 2.77, 12.75], [3.2, 0.0, 12.75], [0.0, 0.0, 14.71], [4.8, 2.77, 14.71], [3.2, 0.0, 14.71], [1.6, 2.77, 14.71], [0.0, 3.7, 15.37], [1.6, 0.92, 15.37], [3.2, 3.7, 15.37], [4.8, 0.92, 15.37], [1.6, 0.92, 17.33], [0.0, 3.7, 17.33], [4.8, 0.92, 17.33], [3.2, 3.7, 17.33], [1.6, 4.62, 17.98], [3.2, 1.85, 17.98], [-1.6, 4.62, 17.98], [0.0, 1.85, 17.98], [3.2, 1.85, 19.94], [1.6, 4.62, 19.94], [0.0, 1.85, 19.94], [-1.6, 4.62, 19.94], [0.0, 0.0, 20.59], [4.8, 2.77, 20.59], [3.2, 0.0, 20.59], [1.6, 2.77, 20.59], [-1.6, 2.77, 22.55], [0.0, 0.0, 22.55], [1.6, 2.77, 22.55], [3.2, 0.0, 22.55], [1.6, 0.92, 23.21], [0.0, 3.7, 23.21], [4.8, 0.92, 23.21], [3.2, 3.7, 23.21], [-0.0, 3.7, 25.18], [1.6, 0.92, 25.16], [3.2, 3.7, 25.16], [4.8, 0.92, 25.16], [3.2, 1.85, 25.83], [1.61, 4.62, 25.82], [-0.0, 1.84, 25.82], [-1.61, 4.62, 25.82], [1.6, 4.62, 27.78], [3.2, 1.85, 27.8], [-1.61, 4.62, 27.78], [-0.0, 1.84, 27.78], [-1.59, 2.78, 28.43], [3.2, 5.54, 28.49], [1.59, 2.78, 28.43], [-0.0, 5.53, 28.43], [3.2, 1.85, 31.66], [1.6, 0.92, 50.23], [1.6, 2.77, 50.37], [1.6, 2.77, 48.3], [1.6, 0.92, 47.95], [1.6, 0.92, 46.04], [1.6, 2.77, 45.04], [3.2, 1.85, 44.04], [3.2, 1.85, 42.12], [1.6, 2.77, 41.8], [3.2, 1.85, 39.77], [1.6, 2.77, 39.77], [1.6, 2.77, 37.74], [3.2, 1.85, 37.42], [3.2, 1.85, 35.51], [1.6, 2.77, 34.51], [1.62, 0.93, 33.5], [1.77, 1.03, 31.54], [1.45, 2.85, 30.8], [4.8, 0.92, 50.23], [4.8, 2.77, 50.37], [4.8, 2.77, 48.3], [4.8, 0.92, 47.95], [4.8, 0.92, 46.04], [4.8, 2.77, 45.04], [-0.0, 1.85, 44.04], [-0.0, 1.85, 42.12], [4.8, 2.77, 41.8], [-0.0, 1.85, 39.77], [4.8, 2.77, 39.77], [4.8, 2.77, 37.74], [-0.01, 1.85, 37.42], [-0.0, 1.86, 35.5], [4.8, 2.77, 34.51], [4.78, 0.93, 33.5], [4.62, 1.03, 31.54], [-1.46, 2.85, 30.8], [-0.0, 3.69, 50.23], [-0.0, 5.54, 50.37], [-0.0, 5.54, 48.3], [-0.0, 3.69, 47.95], [-0.0, 3.7, 46.04], [3.2, -0.0, 45.04], [1.6, 4.62, 44.04], [1.6, 4.62, 42.12], [3.2, -0.0, 41.8], [1.6, 4.62, 39.77], [3.2, -0.0, 39.77], [3.2, -0.0, 37.74], [1.6, 4.62, 37.42], [1.58, 4.61, 35.5], [-0.0, 5.54, 34.51], [-0.0, 3.69, 33.48], [-0.0, 3.69, 31.61], [-0.0, 5.38, 30.8], [3.2, 3.69, 50.23], [3.2, 5.54, 50.37], [3.2, 5.54, 48.3], [3.2, 3.69, 47.95], [3.2, 3.7, 46.04], [6.4, -0.0, 45.04], [-1.6, 4.62, 44.04], [-1.61, 4.62, 42.12], [6.4, -0.0, 41.8], [-1.61, 4.62, 39.77], [6.4, -0.0, 39.77], [6.4, -0.0, 37.74], [-1.61, 4.62, 37.42], [-1.59, 4.61, 35.5], [3.2, 5.54, 34.43], [3.2, 3.67, 33.5], [3.2, 3.49, 31.54], [3.2, 5.54, 30.96]], "largest_force_eV_per_A": 0.011}, "notes_on_the_results": {"warnings": ["The slab of BP carries a field, by which its levels are put 0.36 eV higher at the interface than in its middle. The values are less sure for that.", "Alone, the slab of BP has states deep in its gap, as a face that isn't fully reconstructed does. Its bare levels, the dipole and the work may therefore be far from a real surface's, and so may the line-up where the crystals hardly bond.", "In the slab of Al₅C₃N, the elements' potentials have shifted from the bulk's by amounts that differ by 0.55 eV, and their mean places its edges.", "The joined cell has next to no gap in r²SCAN, so the offsets depend on how the states there are filled.", "The joined cell has rearranged, moving an atom of B in BP by 2.2 Å, and another search could end elsewhere.", "The crystals have begun to react or mix, and the values include that. These atoms have lost at least half of their shortest bonds to their own crystal, and are bonded to the other: 1 B of BP (from P to C).", "Alone, the slab of BP has rearranged, moving an atom of B by 2.2 Å. Its bare levels are that slab's, and the work is measured against it."]}, "run_times": ["structure search with the learned potential PET-MAD and D3 (144 atoms): 528 s on 16 vCPUs (AMD EPYC).", "r²SCAN+rVV10 potentials and edges of a bulk crystal in our DFT code, 2 runs (2 to 18 atoms): 6 to 10 s each on 16 vCPUs (AMD EPYC, Intel Xeon).", "HSE06 band edges of a bulk crystal in our DFT code, 2 runs (2 to 18 atoms): 7 to 8 s each on 16 vCPUs (AMD EPYC, Intel Xeon).", "r²SCAN+rVV10 relaxation of a slab in our DFT code, 3 runs (72 to 144 atoms): 45 to 307 s each on 16 vCPUs (AMD EPYC, Intel Xeon).", "r²SCAN+rVV10 single point of a slab in our DFT code, 3 runs (72 to 144 atoms): 32 to 88 s each on 16 vCPUs (AMD EPYC, Intel Xeon)."]}